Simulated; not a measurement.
{"series": "Pairs of Zn on a site of Al with a defect on a site of Al in α-Al2O3, at the charge +1", "what_changes": "the partner", "about": "These values are gathered from the members' own records, and the series may have further members that aren't given here. A pair of members is compared in the methods that have both. The methods disagree on it if two put it in opposite orders, each by more than any stated margin, and it's otherwise too close to tell if one is within that margin. Signs are counted likewise. A percentage is null where the mean size is within the margin. Agreement between methods doesn't show that they're right.", "quantities": [{"quantity": "the relaxation volume with the Fermi level tied to the conduction band's edge, in Å³", "methods_and_checks": ["Plane-wave PAW DFT, from supercells' stresses, with each method on its own lattice. Against measurements, and as a share of their mean size, HSE06 missed the volumes of 12 dopants in Si, Ge, GaAs and diamond by 20% on average, the pressure shifts of 16 levels in Si, Ge, GaAs and InP by 19%, and the traceless dipoles of 6 defects in Si and diamond by 26%, with every clear sign right. Most of those levels' shifts are largely the band's own. No other host was checked, and so no oxide or nitride."], "members": [{"member": "C on a site of Al", "HSE06": 15.8, "DD-r²SCAN": 15.2, "r²SCAN": 14.3}, {"member": "Ge on a site of Al", "HSE06": 14.1, "DD-r²SCAN": 13.3, "r²SCAN": 13.9}, {"member": "Hf on a site of Al", "HSE06": 23.2, "DD-r²SCAN": 23.8, "r²SCAN": 22.7}, {"member": "Mg on a site of Al", "HSE06": 18.5, "DD-r²SCAN": 19.9, "r²SCAN": 16.4}, {"member": "Si on a site of Al", "HSE06": 9.9, "DD-r²SCAN": 9.3, "r²SCAN": 9.7}, {"member": "Y on a site of Al", "HSE06": 27.6, "DD-r²SCAN": 27.6, "r²SCAN": 25.2, "HSEsol": 26.2}, {"member": "Zn on a site of Al", "HSE06": 17.2, "r²SCAN": 16.1, "HSEsol": 15.9}, {"member": "Zr on a site of Al", "HSE06": 24.4, "DD-r²SCAN": 24.3, "HSEsol": 23.3}], "agreement": {"margin": 0.7, "all methods": {"on_each_member's_sign": {"agree": 8, "disagree": 0}, "on_each_pair's_order": {"agree": 25, "disagree": 0, "too_close_to_tell": 3}}, "DD-r²SCAN against HSE06": {"on_each_member's_sign": {"agree": 7, "disagree": 0}, "on_each_pair's_order": {"agree": 20, "disagree": 0, "too_close_to_tell": 1}, "mean_difference": -0.0143, "mean_absolute_difference_as_percent_of_the_mean_size": 3.1, "mean_absolute_difference_in_changes_between_members_as_percent_of_their_mean_size": 11.8}, "r²SCAN against HSE06": {"on_each_member's_sign": {"agree": 7, "disagree": 0}, "on_each_pair's_order": {"agree": 19, "disagree": 0, "too_close_to_tell": 2}, "mean_difference": -1.14, "mean_absolute_difference_as_percent_of_the_mean_size": 6.3, "mean_absolute_difference_in_changes_between_members_as_percent_of_their_mean_size": 15.4}, "HSEsol against HSE06": {"on_each_member's_sign": {"agree": 3, "disagree": 0}, "on_each_pair's_order": {"agree": 3, "disagree": 0}, "mean_difference": -1.27, "mean_absolute_difference_as_percent_of_the_mean_size": 5.5, "mean_absolute_difference_in_changes_between_members_as_percent_of_their_mean_size": 2.9}}}]}